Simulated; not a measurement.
{"subject": "Diffusion of C as an interstitial along the coincidence interface of NiAl(110) with N-terminated wurtzite AlN(000-1)", "series": ["Interstitials diffusing along the coincidence interface of NiAl(110) with N-terminated wurtzite AlN(000-1), in which the moving element changes", "Diffusion of C as an interstitial along interfaces of NiAl (CsCl type), in which the liner or cap changes"], "method": "Plane-wave PAW r²SCAN, at a cutoff of 510 eV, with no spin–orbit coupling, zero-point energy, tunnelling or entropy. The periodic cell has 196 sites and one defect, 8.1 Å from its images. Its size is fixed, as are the atoms at its second interface, 14.2 Å away through the NiAl and 10.3 Å on the other side. The perfect crystal's cell has 128 sites, and meshes that are about as dense. A learned potential proposed the defect's forms and the hops between them, some of several atoms at once, from 4.5 Å into the NiAl, where heights are negative, to 1.0 Å beyond the interface. The guest wasn't tried on the sites of the AlN or inside that, where it may lie lower. An optimiser of ours then relaxed on r²SCAN's forces the forms that might be lowest, and the forms and saddles of the lowest routes, aiming at 0.03 eV/Å, on 4 k-points and with a Gaussian smearing of 0.25 eV. Those runs had no spin. For some lesser hop it found only a path that stays under the route's top, and no saddle. Hops in which atoms pass from site to site in a ring round the cell, or that take an antisite about half its width from the rest of the defect, were left out. Each relaxed hop was traced from end to end, in steps that move no atom by more than about 1 Å, so a short one may have no points but its ends and its top. No frequencies were calculated. Each energy is a single point on 26 k-points, with a search for lower electronic states, extrapolated from a smearing of 0.15 eV. There the program solves a few k-points and interpolates to the rest, and the search's trials take a coarser mesh. The other methods are such single points on r²SCAN's deciding structures, on 26 k-points, scaled to their own volume of NiAl: PBEsol (480 eV, lengths × 0.9993) and RPBE (480 eV, lengths × 1.0186). Lengths, charges and moments are r²SCAN's. A route is a chain of hops that carries C on without end, at least partly along the named direction, and its migration barrier is its highest point over that defect's lowest form. Each migration barrier counts from the lowest state in its own cell, so where the interface binds the mover it can have a higher one than the crystal and still carry more.", "known_errors": "In random cases without a gap, a second search, twice as hard and on another potential, changed the easiest direction's value by 0.03 eV on average (2% of the mean value), and by over 0.1 eV in 4 of 32, and the other direction's by 0.02 eV on average (1% of the mean value), and by over 0.1 eV in 3 of 32. In tests, mostly of metals' grain boundaries, a new search in a cell of about twice the area changed the easiest direction's value by 0.15 eV on average (8% of the mean value), and by over 0.1 eV in 7 of 12, and the other direction's by 0.13 eV on average (6% of the mean value), and by over 0.1 eV in 3 of 11. One ordered boundary or interface at 0 K isn't a real one, which is more disordered and has many routes.", "lab_check": "This sort missed its lab check, of activation energies along wires' interfaces. Differences between liners or caps were off by 0.39 eV, or 128% of their measured size. Real liners and caps are often amorphous, and ours are crystals.", "clean_interface": {"method": "r²SCAN", "surface_cells_of_wire_and_partner": [8, 11], "angle_between_their_shortest_lattice_vectors_deg": 12.4, "wire_strain_percent": 0, "partner_principal_strains_percent": [3.7, -2.7], "wire_thickness_A": 14.2, "partner_thickness_A": 10.3, "wire_atoms_in_a_full_layer": 16, "wire_atoms_added_at_the_interface": -4, "wires_outer_layers": [{"atoms": 12, "spacing_from_the_partners_first_layer_A": 1.84}], "pairs_across_the_interface": {"Al-Al": {"shortest_A": 2.65, "within_2.9_A": {"pairs_per_nm2": 6.5, "mean_A": 2.77}}, "Al-N": {"shortest_A": 1.88, "within_2.3_A": {"pairs_per_nm2": 7.5, "mean_A": 1.94}}, "Ni-Al": {"shortest_A": 2.72, "within_2.94_A": {"pairs_per_nm2": 5.4, "mean_A": 2.83}}, "Ni-N": {"shortest_A": 1.98, "within_2.34_A": {"pairs_per_nm2": 5.4, "mean_A": 2.03}}}, "work_of_separation_J_m2": 3.96, "parted_face": "The faces keep the interface's own arrangement or number of atoms, so they aren't both perfect.", "work_of_adhesion_against_a_perfect_face_J_m2": 3.44, "work_of_parting_one_layer_within_the_wire_J_m2": 3.42, "found_by": "learned potentials' searches over translations and the number of the wire's formula units, with the lowest forms relaxed in r²SCAN. The orientation and termination were chosen, and the interface was kept sharp.", "antisites": "The clean interface already has Ni on a site of the crystal's Al (2.8 Å from the plane). Sites here are named by their atoms in the clean cell. So a guest or vacancy in such an atom's place is really on the other sublattice, and its binding includes that antisite's removal, while the other element in its place restores the crystal's order."}, "doubts": ["Some of these results are doubtful; see the notes after them."], "in_the_perfect_crystal": [{"defect": "C as an interstitial", "searched": {"PET-MAD": {"starts": 23, "forms": 2, "paths": 14}, "r²SCAN": {"forms": 2, "paths": 1}}, "forms": [{"form": "A", "C": {"neighbours_A": {"Al": [1.86, 1.86], "Ni": [1.95, 1.95, 1.95, 1.95]}, "next_atom_beyond_those_A": 3.22, "Voronoi_volume_A3": 7.1}, "over_the_lowest_form_eV": {"r²SCAN": 0.0}}, {"form": "B", "C": {"neighbours_A": {"Ni": [1.8, 1.8], "Al": [2.04, 2.04, 2.04, 2.04]}, "next_atom_beyond_those_A": 3.25, "Voronoi_volume_A3": 7.5, "Bader_charge_e": -2.45}, "over_the_lowest_form_eV": {"r²SCAN": 0.06}}], "main_hops": [{"hop": 1, "between_forms": ["B", "A"], "atoms_that_move_A": [["C", 1.43]], "C_at_the_top": {"neighbours_A": {"Ni": [1.85, 1.85], "Al": [1.92, 1.92]}, "next_atom_beyond_those_A": 2.41, "Voronoi_volume_A3": 7.9, "Bader_charge_e": -2.09}, "top_over_its_two_ends_eV": {"r²SCAN": [0.37, 0.43]}, "top_over_the_lowest_form_eV": {"r²SCAN": 0.43}}], "lowest_route_in_any_direction": {"hops_in_a_repeat": 2, "repeat_A": 2.86, "highest_hop": 1, "migration_barrier_eV": {"r²SCAN": 0.43, "PBEsol": 0.42, "RPBE": 0.41}}}], "at_the_interface": [{"defect": "C as an interstitial", "searched": {"PET-MAD": {"starts": 224, "forms": 83, "paths": 498}, "r²SCAN": {"forms": 17, "paths": 14, "further_tops_looked_at": 27}}, "forms": [{"form": "A", "C": {"height_A": -1.77, "neighbours_A": {"Ni": [1.83, 1.85, 1.9, 1.97], "Al": [2.09]}, "next_atom_beyond_those_A": 2.89, "Voronoi_volume_A3": 10.2, "Bader_charge_e": -1.19}, "atoms_between_sites": ["Al", "C"], "host_atoms_well_off_their_sites": 1, "over_the_lowest_form_eV": {"r²SCAN": 0.0}}, {"form": "B", "C": {"height_A": -1.73, "neighbours_A": {"Ni": [1.85, 1.88, 1.89, 1.92, 1.97], "Al": [2.23]}, "next_atom_beyond_those_A": 2.91, "Voronoi_volume_A3": 8.1, "Bader_charge_e": -1.17}, "atoms_between_sites": ["Al", "C", "Ni"], "host_atoms_well_off_their_sites": 2, "over_the_lowest_form_eV": {"r²SCAN": 0.01}}, {"form": "C", "C": {"height_A": -1.58, "neighbours_A": {"Al": [1.95, 2.03, 2.04, 2.06, 2.06], "Ni": [2.11]}, "next_atom_beyond_those_A": 3.06, "Voronoi_volume_A3": 9.2, "Bader_charge_e": -2.98}, "over_the_lowest_form_eV": {"r²SCAN": 0.06}}, {"form": "D", "C": {"height_A": -1.69, "neighbours_A": {"Ni": [1.83, 1.87, 1.95], "Al": [1.98, 2.03, 2.07]}, "next_atom_beyond_those_A": 3.13, "Voronoi_volume_A3": 7.8}, "over_the_lowest_form_eV": {"r²SCAN": 0.17}}, {"form": "E", "C": {"height_A": -1.42, "neighbours_A": {"Al": [2.01, 2.01, 2.07, 2.11], "Ni": [2.04, 2.08, 2.46]}, "next_atom_beyond_those_A": 2.95, "Voronoi_volume_A3": 8.8}, "atoms_between_sites": ["Al", "C"], "host_atoms_well_off_their_sites": 1, "over_the_lowest_form_eV": {"r²SCAN": 0.33}}, {"form": "F", "C": {"height_A": -1.67, "neighbours_A": {"Ni": [1.95, 2.1, 2.19], "Al": [2.03, 2.03, 2.09]}, "next_atom_beyond_those_A": 2.99, "Voronoi_volume_A3": 10.4, "Bader_charge_e": -2.09}, "atoms_between_sites": ["Al", "C"], "over_the_lowest_form_eV": {"r²SCAN": 0.48}}, {"form": "G", "C": {"height_A": -1.76, "neighbours_A": {"Ni": [1.8, 1.81], "Al": [1.98, 1.98, 2.24]}, "next_atom_beyond_those_A": 3.06, "Voronoi_volume_A3": 10.6, "Bader_charge_e": -1.97}, "over_the_lowest_form_eV": {"r²SCAN": 0.48}}, {"form": "H", "C": {"height_A": -1.65, "neighbours_A": {"Al": [2.01, 2.11, 2.12, 2.12], "Ni": [2.12, 2.13]}, "next_atom_beyond_those_A": 3.12, "Voronoi_volume_A3": 10.8, "Bader_charge_e": -2.46}, "atoms_between_sites": ["Al", "C", "Ni"], "host_atoms_well_off_their_sites": 1, "over_the_lowest_form_eV": {"r²SCAN": 0.58}}, {"form": "I", "C": {"height_A": -1.74, "neighbours_A": {"Ni": [1.8, 1.97, 2.05], "Al": [1.97, 2.07, 2.25]}, "next_atom_beyond_those_A": 2.86, "Voronoi_volume_A3": 9.6, "Bader_charge_e": -1.84}, "over_the_lowest_form_eV": {"r²SCAN": 0.65}}, {"form": "J", "C": {"height_A": -1.77, "neighbours_A": {"Ni": [1.78, 1.88, 2.0, 2.01], "Al": [1.93]}, "next_atom_beyond_those_A": 2.52, "Voronoi_volume_A3": 9.4, "Bader_charge_e": -1.39}, "atoms_between_sites": ["Al", "C"], "over_the_lowest_form_eV": {"r²SCAN": 0.69}}, {"form": "K", "C": {"height_A": -1.63, "neighbours_A": {"Ni": [1.86, 1.88, 2.08], "Al": [1.99, 2.06, 2.27]}, "next_atom_beyond_those_A": 2.96, "Voronoi_volume_A3": 9.7, "Bader_charge_e": -1.99}, "atoms_between_sites": ["Al", "C"], "host_atoms_well_off_their_sites": 1, "over_the_lowest_form_eV": {"r²SCAN": 0.79}}, {"form": "L", "C": {"height_A": -1.63, "neighbours_A": {"Ni": [1.81, 1.87], "Al": [2.01, 2.04, 2.1, 2.14]}, "next_atom_beyond_those_A": 3.18, "Voronoi_volume_A3": 8.2}, "over_the_lowest_form_eV": {"r²SCAN": 0.91}}, {"form": "M", "C": {"height_A": -1.56, "neighbours_A": {"Ni": [1.86, 1.92, 2.02, 2.05], "Al": [1.92, 1.94]}, "next_atom_beyond_those_A": 3.1, "Voronoi_volume_A3": 7.9, "Bader_charge_e": -1.87}, "over_the_lowest_form_eV": {"r²SCAN": 1.23}}, {"form": "N", "C": {"height_A": -1.29, "neighbours_A": {"Ni": [1.83, 1.97, 2.18], "Al": [2.01, 2.01, 2.21]}, "next_atom_beyond_those_A": 2.85, "Voronoi_volume_A3": 8.7, "Bader_charge_e": -2.03}, "atoms_between_sites": ["C", "Ni"], "host_atoms_well_off_their_sites": 1, "over_the_lowest_form_eV": {"r²SCAN": 1.35}}, {"form": "O", "C": {"height_A": -1.55, "neighbours_A": {"Al": [1.91, 1.92], "Ni": [1.94, 1.95, 2.0, 2.01]}, "next_atom_beyond_those_A": 2.96, "Voronoi_volume_A3": 7.8, "Bader_charge_e": -1.85}, "over_the_lowest_form_eV": {"r²SCAN": 1.55}}], "main_hops": [{"hop": 1, "between_forms": ["C", "H"], "atoms_that_move_A": [["C", 2.16]], "C_at_the_top": {"height_A": -1.74, "neighbours_A": {"Ni": [1.92], "Al": [1.94, 2.01, 2.02]}, "next_atom_beyond_those_A": 2.48, "Voronoi_volume_A3": 11.9, "Bader_charge_e": -2.26}, "top_over_its_two_ends_eV": {"r²SCAN": [0.75, 0.23]}, "top_over_the_lowest_form_eV": {"r²SCAN": 0.81}}, {"hop": 2, "between_forms": ["K", "E"], "atoms_that_move_A": [["C", 2.29], ["Al", 1.36], ["Al", 0.97]], "C_at_the_top": {"height_A": -1.65, "neighbours_A": {"Ni": [1.88, 1.92, 1.95], "Al": [2.04, 2.24]}, "next_atom_beyond_those_A": 2.64, "Voronoi_volume_A3": 10.4}, "top_over_its_two_ends_eV": {"r²SCAN": [0.29, 0.74]}, "top_over_the_lowest_form_eV": {"r²SCAN": 1.08}}, {"hop": 3, "between_forms": ["I", "E"], "atoms_that_move_A": [["C", 1.84], ["Al", 1.3]], "C_at_the_top": {"height_A": -1.84, "neighbours_A": {"Ni": [1.88, 2.07], "Al": [1.98, 2.03, 2.04]}, "next_atom_beyond_those_A": 2.48, "Voronoi_volume_A3": 10.0, "Bader_charge_e": -1.99}, "top_over_its_two_ends_eV": {"r²SCAN": [0.46, 0.78]}, "top_over_the_lowest_form_eV": {"r²SCAN": 1.11}}, {"hop": 4, "between_forms": ["J", "F"], "atoms_that_move_A": [["C", 3.05], ["Al", 1.1]], "C_at_the_top": {"height_A": -1.72, "neighbours_A": {"Ni": [1.88, 2.02, 2.32], "Al": [1.94, 1.98]}, "next_atom_beyond_those_A": 2.68, "Voronoi_volume_A3": 11.3}, "top_over_its_two_ends_eV": {"r²SCAN": [0.62, 0.84]}, "top_over_the_lowest_form_eV": {"r²SCAN": 1.31}}, {"hop": 5, "between_forms": ["N", "M"], "atoms_that_move_A": [["C", 0.85]], "C_at_the_top": {"height_A": -1.33, "neighbours_A": {"Ni": [1.83, 1.93, 2.08], "Al": [1.97, 1.99]}, "next_atom_beyond_those_A": 2.64, "Voronoi_volume_A3": 8.9, "Bader_charge_e": -1.83}, "top_over_its_two_ends_eV": {"r²SCAN": [0.02, 0.14]}, "top_over_the_lowest_form_eV": {"r²SCAN": 1.37}}, {"hop": 6, "between_forms": ["G", "N"], "atoms_that_move_A": [["C", 1.89]], "C_at_the_top": {"height_A": -1.2, "neighbours_A": {"Ni": [1.81, 1.88], "Al": [1.98, 2.02, 2.33]}, "next_atom_beyond_those_A": 2.73, "Voronoi_volume_A3": 9.4}, "top_over_its_two_ends_eV": {"r²SCAN": [1.02, 0.15]}, "top_over_the_lowest_form_eV": {"r²SCAN": 1.49}}, {"hop": 7, "between_forms": ["D", "O"], "atoms_that_move_A": [["C", 1.45]], "C_at_the_top": {"height_A": -1.48, "neighbours_A": {"Al": [1.9, 1.94], "Ni": [1.92, 1.97, 2.05]}, "next_atom_beyond_those_A": 2.4, "Voronoi_volume_A3": 8.5}, "top_over_its_two_ends_eV": {"r²SCAN": [1.46, 0.08]}, "top_over_the_lowest_form_eV": {"r²SCAN": 1.63}}, {"hop": 8, "between_forms": ["L", "O"], "atoms_that_move_A": [["C", 1.46]], "C_at_the_top": {"height_A": -1.54, "neighbours_A": {"Ni": [1.87, 1.91, 1.95], "Al": [1.92, 1.95]}, "next_atom_beyond_those_A": 2.5, "Voronoi_volume_A3": 8.3, "Bader_charge_e": -1.79}, "top_over_its_two_ends_eV": {"r²SCAN": [0.92, 0.28]}, "top_over_the_lowest_form_eV": {"r²SCAN": 1.83}}], "lowest_route_along_[001]": {"hops_in_a_repeat": 8, "repeat_A": {"[001]": 11.45, "[1-10]": 0.0}, "highest_hop": 8, "migration_barrier_eV": {"r²SCAN": 1.83, "PBEsol": 1.73, "RPBE": 1.56}}, "lowest_route_along_[1-10]": {"hops_in_a_repeat": 7, "repeat_A": {"[001]": 0.0, "[1-10]": 8.1}, "highest_hop": 4, "migration_barrier_eV": {"r²SCAN": 1.31, "PBEsol": 1.32, "RPBE": 1.14}}}], "result": {"in the perfect crystal": {"migration_barrier_eV": {"r²SCAN": 0.43, "PBEsol": 0.42, "RPBE": 0.41}}, "along [001]": {"migration_barrier_eV": {"r²SCAN": 1.83, "PBEsol": 1.73, "RPBE": 1.56}}, "along [1-10]": {"migration_barrier_eV": {"r²SCAN": 1.31, "PBEsol": 1.32, "RPBE": 1.14}}, "segregation_energy_eV_negative_if_bound": {"r²SCAN": -1.94, "PBEsol": -1.82, "RPBE": -1.63}, "easiest_top_over_the_lowest_state_in_the_perfect_crystal_eV": {"r²SCAN": -0.63, "PBEsol": -0.49, "RPBE": -0.49}, "easiest_direction_less_the_perfect_crystal_eV": {"r²SCAN": 0.88, "PBEsol": 0.9, "RPBE": 0.73}, "agreement": "The methods agree on the sign. In r²SCAN, PBEsol and RPBE the migration barrier is higher along the interface. They span 0.17 eV, or 19% of the largest.", "with_the_segregation_energy_counted": {"about": "That difference plus the segregation energy is the change in the activation energy of the flux that this defect carries, while it's dilute and in equilibrium with the perfect crystal. A strongly bound one soon fills its sites, and then gains less. Another defect may carry more.", "easiest_direction_less_the_perfect_crystal_eV": {"r²SCAN": -1.06, "PBEsol": -0.91, "RPBE": -0.9}, "agreement": "The methods agree on the sign. In r²SCAN, PBEsol and RPBE that flux has a lower activation energy along the interface. They span 0.16 eV, or 15% of the largest."}, "log10_rates": {"about": "The common logarithm of (kT/h) exp(−E/kT), per second, with that migration barrier as E. The prefactor is assumed, and entropies and correlation are left out, so it may be off by a few powers of ten. It's for a defect that is already there.", "at_100_C": {"easiest direction": {"r²SCAN": -4.8, "PBEsol": -4.9, "RPBE": -2.5, "spread": 2.4}, "perfect crystal": {"r²SCAN": 7.1, "PBEsol": 7.2, "RPBE": 7.4, "spread": 0.3}}, "at_400_C": {"easiest direction": {"r²SCAN": 3.3, "PBEsol": 3.3, "RPBE": 4.6, "spread": 1.3}, "perfect crystal": {"r²SCAN": 9.9, "PBEsol": 10.0, "RPBE": 10.1, "spread": 0.2}}}}, "structures": {"of": "C as an interstitial, at the interface, relaxed in r²SCAN", "cell_A": [[0.0, 8.0993, 0.0], [-11.4542, 0.0, 0.0], [0.2327, -0.3445, 24.4566]], "interface_at_z_A": 12.23, "symbols": "Ni Al Ni Al Ni Al Ni Al Ni Al Ni Al Ni Al Ni Al N N N N N N N N N N N Al Al Al Al Al Al Al Al Al Al Al Ni Al Ni Al Ni Al Ni Al Ni Al Ni Al Ni Al Ni Al Ni Al Ni Al Ni Al Ni Al Ni Al Ni Al Ni Al Ni Al Ni Al Ni Al Ni Al Ni Al Ni Al Ni Al Ni Al Ni Al Ni Al Ni Al Ni Al Ni Al Ni Al Ni Al Ni Al Ni Al Ni Al Ni Al Ni Al Ni Al Ni Al Ni Al Ni Al Ni Al Ni Al Al Ni Al Ni Al Ni Ni Al Al Ni N N N N N N N N N N N Al Al Al Al Al Al Al Al Al Al Al N N N N N N N N N N N Al Al Al Al Al Al Al Al Al Al Al N N N N N N N N N N N Al Al Al Al Al Al Al Al Al Al Al C", "lowest_form_A": [[5.09, -0.4, 23.45], [6.52, -6.47, 23.68], [5.02, -4.46, 23.68], [6.48, -2.45, 23.76], [7.93, -0.39, 23.56], [9.36, -6.48, 23.72], [7.87, -4.44, 23.73], [9.36, -2.44, 23.8], [10.82, -0.41, 23.74], [0.75, -6.5, 23.74], [10.77, -4.47, 23.66], [0.78, -2.43, 23.79], [2.26, -0.44, 23.71], [3.63, -6.49, 23.71], [2.19, -4.51, 23.53], [3.64, -2.44, 23.75], [10.0, -6.96, 20.65], [6.87, -6.23, 20.62], [3.76, -5.52, 20.57], [0.62, -4.78, 20.55], [8.94, -4.02, 20.59], [5.83, -3.27, 20.62], [2.74, -2.56, 20.61], [11.07, -1.82, 20.6], [7.9, -1.08, 20.56], [4.77, -0.34, 20.54], [1.67, -7.69, 20.62], [8.25, -7.44, 21.22], [5.12, -6.71, 21.16], [2.01, -5.92, 21.19], [10.34, -5.18, 21.24], [7.21, -4.47, 21.28], [4.11, -3.79, 21.26], [1.0, -3.06, 21.16], [9.3, -2.25, 21.09], [6.15, -1.49, 21.16], [3.05, -0.79, 21.26], [11.4, -8.18, 21.29], [4.82, -6.11, 1.27], [6.22, -4.1, 1.26], [4.8, -2.09, 1.32], [6.22, -0.05, 1.18], [7.64, -6.11, 1.3], [9.1, -4.1, 1.25], [7.64, -2.07, 1.29], [9.07, -0.05, 1.23], [10.52, -6.14, 1.3], [0.53, -4.12, 1.22], [10.55, -2.08, 1.3], [0.53, -0.06, 1.27], [1.97, -6.16, 1.27], [3.36, -4.12, 1.22], [1.98, -2.08, 1.32], [3.42, -0.06, 1.23], [4.8, -4.08, 3.31], [6.23, -2.06, 3.31], [4.81, -0.04, 3.26], [6.22, -6.11, 3.29], [7.65, -4.09, 3.31], [9.08, -2.06, 3.3], [7.64, -0.04, 3.25], [9.06, -6.11, 3.29], [10.5, -4.1, 3.26], [0.49, -2.06, 3.3], [10.49, -0.04, 3.28], [0.49, -6.11, 3.28], [1.93, -4.09, 3.25], [3.37, -2.06, 3.32], [1.94, -0.03, 3.3], [3.38, -6.11, 3.28], [4.81, -2.07, 5.32], [6.22, -8.12, 5.32], [4.82, -6.09, 5.3], [6.22, -4.07, 5.35], [7.64, -2.05, 5.33], [9.04, -8.11, 5.32], [7.63, -6.08, 5.33], [9.05, -4.06, 5.32], [10.47, -2.01, 5.32], [0.46, -8.11, 5.29], [10.45, -6.09, 5.29], [0.45, -4.06, 5.27], [1.89, -2.02, 5.31], [3.37, -0.02, 5.3], [1.91, -6.1, 5.27], [3.34, -4.07, 5.29], [4.8, -8.14, 7.32], [6.15, -6.08, 7.4], [4.74, -4.05, 7.35], [6.21, -2.04, 7.38], [7.62, -8.08, 7.4], [9.04, -6.09, 7.4], [7.61, -4.08, 7.43], [9.04, -2.02, 7.38], [10.48, -8.08, 7.31], [0.42, -6.04, 7.24], [10.41, -4.04, 7.3], [0.46, -2.08, 7.35], [1.86, -8.11, 7.28], [3.34, -6.09, 7.25], [1.9, -4.07, 7.22], [3.33, -2.01, 7.3], [4.45, -5.93, 9.46], [6.08, -4.06, 9.4], [4.7, -1.98, 9.39], [6.12, -8.1, 9.41], [7.54, -6.12, 9.47], [9.08, -4.15, 9.41], [7.66, -2.07, 9.47], [9.15, -8.13, 9.38], [10.66, -6.18, 9.41], [3.34, -1.61, 11.29], [10.51, -2.08, 9.41], [0.49, -8.18, 9.32], [1.8, -6.15, 9.16], [3.15, -3.94, 9.27], [1.94, -1.9, 9.39], [3.31, -8.01, 9.25], [4.45, -3.89, 11.26], [6.2, -2.02, 11.35], [5.75, -6.14, 11.36], [7.46, -4.25, 11.31], [9.17, -2.23, 11.4], [7.72, -8.17, 11.22], [8.97, -6.2, 11.48], [10.63, -4.56, 11.24], [10.76, -8.43, 11.31], [2.55, -5.63, 11.29], [0.65, -2.57, 11.26], [0.5, -4.0, 9.22], [8.35, -7.34, 13.1], [5.28, -6.66, 13.14], [2.16, -5.96, 13.09], [10.34, -5.22, 13.15], [7.29, -4.46, 13.29], [4.16, -3.74, 13.25], [1.01, -2.96, 13.12], [9.33, -2.24, 13.29], [6.22, -1.54, 13.19], [3.15, -0.87, 13.03], [11.43, -8.15, 13.15], [10.12, -6.98, 13.77], [6.98, -6.2, 13.82], [3.88, -5.49, 13.76], [0.68, -4.77, 13.62], [9.02, -4.0, 13.78], [5.9, -3.3, 13.79], [2.77, -2.59, 13.76], [11.09, -1.78, 13.77], [7.97, -1.02, 13.74], [4.87, -0.33, 13.68], [1.74, -7.73, 13.59], [10.06, -6.98, 15.65], [6.94, -6.24, 15.69], [3.82, -5.52, 15.64], [0.69, -4.78, 15.56], [9.02, -4.03, 15.68], [5.89, -3.29, 15.68], [2.75, -2.56, 15.64], [11.1, -1.82, 15.66], [7.96, -1.05, 15.65], [4.83, -0.34, 15.59], [1.73, -7.72, 15.54], [8.32, -7.42, 16.26], [5.18, -6.7, 16.23], [2.06, -5.97, 16.17], [10.4, -5.22, 16.21], [7.27, -4.47, 16.24], [4.14, -3.75, 16.22], [1.01, -3.02, 16.21], [9.34, -2.26, 16.22], [6.21, -1.52, 16.21], [3.08, -0.79, 16.19], [11.45, -8.16, 16.21], [8.29, -7.39, 18.14], [5.16, -6.67, 18.11], [2.03, -5.94, 18.08], [10.36, -5.2, 18.11], [7.23, -4.45, 18.13], [4.11, -3.72, 18.12], [1.0, -2.99, 18.11], [9.32, -2.24, 18.12], [6.18, -1.5, 18.1], [3.06, -0.77, 18.09], [11.41, -8.13, 18.11], [10.04, -6.94, 18.73], [6.9, -6.2, 18.72], [3.77, -5.48, 18.67], [0.65, -4.76, 18.67], [8.98, -4.01, 18.69], [5.85, -3.26, 18.71], [2.74, -2.53, 18.7], [11.08, -1.79, 18.69], [7.93, -1.05, 18.67], [4.8, -0.32, 18.66], [1.69, -7.68, 18.71], [12.11, -5.34, 10.45]], "top_of_the_easiest_route_A": [[5.09, -0.4, 23.45], [6.52, -6.47, 23.68], [5.02, -4.46, 23.68], [6.48, -2.45, 23.76], [7.93, -0.39, 23.56], [9.36, -6.48, 23.72], [7.87, -4.44, 23.73], [9.36, -2.44, 23.8], [10.82, -0.41, 23.74], [0.75, -6.5, 23.74], [10.77, -4.47, 23.66], [0.78, -2.43, 23.79], [2.26, -0.44, 23.71], [3.63, -6.49, 23.71], [2.19, -4.51, 23.53], [3.64, -2.44, 23.75], [10.0, -6.96, 20.65], [6.87, -6.23, 20.62], [3.76, -5.52, 20.57], [0.62, -4.78, 20.55], [8.94, -4.02, 20.59], [5.83, -3.27, 20.62], [2.74, -2.56, 20.61], [11.07, -1.82, 20.6], [7.9, -1.08, 20.56], [4.77, -0.34, 20.54], [1.67, -7.69, 20.62], [8.25, -7.44, 21.22], [5.12, -6.71, 21.16], [2.01, -5.92, 21.19], [10.34, -5.18, 21.24], [7.21, -4.47, 21.28], [4.11, -3.79, 21.26], [1.0, -3.06, 21.16], [9.3, -2.25, 21.09], [6.15, -1.49, 21.16], [3.05, -0.79, 21.26], [11.4, -8.18, 21.29], [4.84, -6.11, 1.27], [6.25, -4.1, 1.26], [4.83, -2.1, 1.32], [6.25, -0.05, 1.18], [7.68, -6.11, 1.29], [9.13, -4.1, 1.25], [7.67, -2.07, 1.29], [9.1, -0.05, 1.23], [10.55, -6.14, 1.29], [0.55, -4.12, 1.22], [10.57, -2.08, 1.3], [0.56, -0.06, 1.26], [1.99, -6.16, 1.27], [3.39, -4.12, 1.22], [2.0, -2.09, 1.32], [3.44, -0.06, 1.23], [4.85, -4.08, 3.29], [6.29, -2.06, 3.31], [4.86, -0.03, 3.26], [6.29, -6.11, 3.27], [7.72, -4.09, 3.3], [9.14, -2.06, 3.3], [7.71, -0.03, 3.25], [9.13, -6.11, 3.29], [10.55, -4.09, 3.26], [0.53, -2.06, 3.3], [10.54, -0.04, 3.27], [0.53, -6.11, 3.28], [1.97, -4.09, 3.24], [3.41, -2.06, 3.31], [1.97, -0.04, 3.3], [3.41, -6.11, 3.28], [4.89, -2.06, 5.31], [6.32, -8.12, 5.3], [4.9, -6.09, 5.24], [6.32, -4.07, 5.3], [7.75, -2.05, 5.34], [9.13, -8.12, 5.33], [7.74, -6.08, 5.31], [9.15, -4.06, 5.37], [10.55, -2.02, 5.35], [0.51, -8.11, 5.3], [10.54, -6.09, 5.32], [0.5, -4.06, 5.28], [1.93, -2.01, 5.32], [3.43, -0.02, 5.28], [1.93, -6.09, 5.26], [3.4, -4.06, 5.25], [4.91, -8.12, 7.27], [6.3, -6.08, 7.32], [4.87, -4.05, 7.24], [6.3, -2.03, 7.38], [7.74, -8.1, 7.4], [9.13, -6.09, 7.42], [7.7, -4.05, 7.41], [9.16, -2.05, 7.43], [10.56, -8.09, 7.34], [0.53, -6.05, 7.35], [10.57, -4.07, 7.45], [0.55, -2.08, 7.4], [1.94, -8.09, 7.28], [3.45, -6.08, 7.15], [1.94, -4.07, 7.18], [3.4, -1.98, 7.26], [4.75, -6.0, 9.21], [6.14, -4.02, 9.38], [4.74, -1.94, 9.42], [6.22, -8.1, 9.38], [7.56, -6.11, 9.46], [9.1, -4.13, 9.43], [7.7, -2.05, 9.49], [9.25, -8.15, 9.4], [10.65, -6.15, 9.44], [3.34, -1.53, 11.31], [10.71, -2.18, 9.52], [0.62, -8.09, 9.35], [2.17, -6.15, 9.13], [3.34, -3.9, 9.04], [2.0, -1.88, 9.4], [3.46, -8.04, 9.19], [4.26, -3.96, 11.19], [6.21, -2.02, 11.35], [5.73, -6.14, 11.31], [7.46, -4.26, 11.31], [9.22, -2.16, 11.41], [7.79, -8.15, 11.22], [9.03, -6.19, 11.5], [10.56, -4.45, 11.26], [10.83, -8.04, 11.3], [1.14, -5.95, 11.32], [0.8, -2.75, 11.3], [0.78, -4.16, 9.39], [8.27, -7.36, 13.12], [5.18, -6.66, 13.07], [1.86, -5.99, 13.12], [10.24, -5.21, 13.17], [7.2, -4.46, 13.27], [4.06, -3.75, 13.19], [0.94, -2.96, 13.18], [9.27, -2.24, 13.29], [6.15, -1.56, 13.19], [3.08, -0.86, 13.06], [11.34, -8.18, 13.2], [10.03, -7.0, 13.81], [6.88, -6.2, 13.8], [3.68, -5.51, 13.59], [0.55, -4.74, 13.74], [8.92, -4.0, 13.79], [5.79, -3.33, 13.77], [2.71, -2.59, 13.78], [11.02, -1.79, 13.8], [7.9, -1.04, 13.74], [4.8, -0.32, 13.67], [1.64, -7.76, 13.66], [9.99, -6.98, 15.68], [6.87, -6.25, 15.66], [3.73, -5.53, 15.56], [0.61, -4.77, 15.63], [8.95, -4.03, 15.69], [5.82, -3.3, 15.66], [2.7, -2.57, 15.65], [11.04, -1.83, 15.69], [7.9, -1.06, 15.65], [4.78, -0.34, 15.58], [1.67, -7.75, 15.59], [8.24, -7.42, 16.25], [5.1, -6.69, 16.19], [2.0, -5.98, 16.17], [10.32, -5.21, 16.24], [7.2, -4.48, 16.24], [4.07, -3.78, 16.2], [0.96, -3.02, 16.24], [9.28, -2.26, 16.23], [6.14, -1.54, 16.2], [3.04, -0.81, 16.2], [11.38, -8.17, 16.23], [8.25, -7.39, 18.14], [5.12, -6.66, 18.09], [2.0, -5.94, 18.08], [10.32, -5.2, 18.13], [7.19, -4.46, 18.13], [4.08, -3.74, 18.1], [0.97, -2.99, 18.13], [9.28, -2.24, 18.13], [6.15, -1.51, 18.1], [3.03, -0.78, 18.1], [11.37, -8.13, 18.13], [10.0, -6.95, 18.74], [6.86, -6.21, 18.71], [3.74, -5.49, 18.67], [0.62, -4.76, 18.67], [8.94, -4.01, 18.7], [5.82, -3.27, 18.7], [2.72, -2.54, 18.7], [11.05, -1.79, 18.69], [7.89, -1.05, 18.67], [4.77, -0.32, 18.66], [1.66, -7.69, 18.71], [2.64, -4.96, 10.51]]}, "notes_on_the_results": {"doubts": ["For C as an interstitial, at the interface: its lowest form also has Al of the clean cell over 0.7 Å from any site, as when the guest pushes an atom aside or takes its place, or the other material flexes. The relaxed hops of its routes don't pass that form, so its barriers assume equilibrium between the forms, and leaving it may take more."]}, "run_times": ["search for forms and paths on the learned potential PET-MAD (197 atoms): 10,368 s on 16 vCPUs (AMD EPYC).", "r²SCAN relaxations of forms, paths and saddles in the DFT code, 46 runs (129 to 197 atoms): 145 to 4,200 s each on 8 vCPUs (AMD EPYC, AMD EPYC 9755, Intel Xeon, Intel Xeon 6975P-C).", "search for forms and paths on the learned potential PET-MAD, 13 runs (129 to 197 atoms): 2 to 452 s each on 8 vCPUs (AMD EPYC, Intel Xeon).", "r²SCAN single point, with a search for lower electronic states, in the DFT code, 24 runs (196 to 197 atoms): 44 to 60 s each on one H100.", "PBEsol stresses of the perfect crystal, for its lattice, in the DFT code (2 atoms): 5 s on 16 vCPUs (AMD EPYC).", "PBEsol single point, with a search for lower electronic states, in the DFT code, 6 runs (129 to 197 atoms): 22 to 35 s each on one H100.", "RPBE stresses of the perfect crystal, for its lattice, in the DFT code (2 atoms): 7 s on 16 vCPUs (AMD EPYC).", "RPBE single point, with a search for lower electronic states, in the DFT code, 6 runs (129 to 197 atoms): 22 to 37 s each on one H100.", "PBEsol single point, with a search for lower electronic states, in the DFT code (196 atoms): 312 s on 16 vCPUs (Intel Xeon).", "RPBE single point, with a search for lower electronic states, in the DFT code (196 atoms): 473 s on 16 vCPUs (Intel Xeon).", "r²SCAN single point, with a search for lower electronic states, in the DFT code, 3 runs (129 atoms): 275 to 634 s each on 16 vCPUs (AMD EPYC, Intel Xeon).", "r²SCAN single point, with a search for lower electronic states, in the DFT code (128 atoms): 31 s on one H200.", "PBEsol single point, with a search for lower electronic states, in the DFT code (128 atoms): 17 s on one H200.", "RPBE single point, with a search for lower electronic states, in the DFT code (128 atoms): 22 s on one H200."]}